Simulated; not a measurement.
{"formula": "Fr2SrNb2O7", "space_group": "C2/m", "property": "Bader charges", "method": {"name": "r²SCAN, with Bader's analysis of the density", "program": "our DFT code", "known_error": "In our tests on over 100 crystals, our DFT code's and VASP's mean charges of an element differed by 0.01 e in the median, and by about 0.3 e at most, in perchlorates, where our DFT code's match a calculation with all the electrons."}, "notes": ["Sites are numbered by element in the order of the structure's list, and are given only where an element's atoms differ by 0.05 e or more.", "A Bader charge is not an oxidation state: in a salt it's usually smaller, and in an alloy it also counts how the atoms share the space.", "Our own script averages the atoms' charges, and gives any maximum of the density on a bond between two like atoms of a non-metal or metalloid to those atoms.", "The values leave out spin–orbit coupling.", "The remaining notes are on the crystal's structure and ground state.", "Nearly all the compounds of Fr from which the hull is built are copies of like elements' compounds, so a missing competing phase is likelier than usual.", "The gap in r²SCAN is typically 20 to 30% too narrow, by our tests."], "structure": {"cell": {"a": 5.723, "b": 5.717, "c": 12.845, "beta": 102.62}, "sites": [["Fr", "4i", 0.189, 0, 0.3745], ["Sr", "2a", 0, 0, 0], ["Nb", "4i", 0.4037, 0, 0.8347], ["O", "2b", 0, 0.5, 0], ["O", "4i", 0.3467, 0, 0.6876], ["O", "8j", 0.1785, 0.2502, 0.849]], "relaxed_in": "r²SCAN", "starting_structure": "a guess, made by putting other elements into another crystal's structure, with its cell estimated from like compounds, by learned potentials and a fit to DFT's volumes"}, "values": {"mean_charges_e": {"Fr": 0.86, "Sr": 1.65, "Nb": 2.84, "O": -1.29}, "charges_of_unlike_sites_e": {"O1": -1.36, "O2": -1.25, "O3": -1.3}, "mean_basin_volumes_Å3": {"Fr": 36.3, "Sr": 16.0, "Nb": 9.0, "O": 14.0}}, "ground_state": {"method": "r²SCAN", "program": "our DFT code", "energy_above_hull_meV_per_atom": 9, "magnetic_order": "none"}, "run_times": {"this_property": ["Our DFT code, r²SCAN single point with Bader charges (12 atoms, 192 k-points): 58 s on 4 vCPUs (Intel Xeon)."]}}